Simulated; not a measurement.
{"series": "Reactions of MoO2F2 in the gas: [3+2] addition at Mo–O", "what_changes": "the other molecule", "about": "These values are gathered from the members' own records, and the series may have further members that aren't given here. A pair of members is compared in the methods that have both. The methods disagree on it if two put it in opposite orders, each by more than any stated margin, and it's otherwise too close to tell if one is within that margin. Signs are counted likewise. A percentage is null where the mean size is within the margin. Agreement between methods doesn't show that they're right.", "quantities": [{"quantity": "the reaction's enthalpy at 298 K, in kJ/mol", "methods_and_checks": ["Single points in def2-TZVPD in PySCF, on ωB97X-D3(BJ) structures (or in a few cases ωB97X-V's) that the learned potential OrbMol-v2 proposed, with harmonic thermal terms. Each is one reaction of free molecules in the gas, which was listed by rule, and the pair may react faster in another way. Against measurements on small molecules, ωB97M-V missed three of our five marks. Its reaction enthalpies are off by 7 kJ/mol on average (8%) in 27 cases with no transition metal, which passed, and by 20 (24%) in 14 with one, which missed. Its 16 rates of abstraction are off threefold on average, which passed. Its 12 other rates are off twentyfold, and their changes between like cases by 106%, which missed. The worst are its only two of transition metals: Ti(NMe2)4 with NH3 is ten million times too slow, for no known reason, and Fe(CO)4 with H2, which changes spin, 20,000 times too fast. Its 20 activation energies are off by 7 kJ/mol (42%), which missed. In that order CCSD(T), which lacks that Ti case, is off by 6%, 16%, elevenfold, eightfold and 21%. Four more cases have no calculated rate. Nearly all the rates are of silanes and germanes, and none is of Mo, W, Ru, Rh or Ir, nor of an exchange between centres, a silylation, an addition to an oxo or a transfer of O."], "members": [{"member": "MoO2F2 + CH3OH → Mo(OHCH2O)(OH)F2 (Mo(OHCH2O)(OH)F2 as a triplet)", "ωB97M-V": 25.5, "PW6B95-D3(BJ)": 47.0, "PBE0-D3(BJ)": 45.0, "r²SCAN-D4": 90.9}, {"member": "MoO2F2 + CH4 → Mo(CH3O)(OH)F2 (Mo(CH3O)(OH)F2 as a triplet)", "ωB97M-V": 125.5, "PW6B95-D3(BJ)": 142.2, "PBE0-D3(BJ)": 139.1, "r²SCAN-D4": 191.4}, {"member": "MoO2F2 + H2 → Mo(OH)2F2 (Mo(OH)2F2 as a triplet)", "note": "Its own record has doubts.", "ωB97M-V": 26.3, "PW6B95-D3(BJ)": 47.0, "PBE0-D3(BJ)": 40.5, "r²SCAN-D4": 95.7}, {"member": "MoO2F2 + HCHO → Mo(HCOO)(OH)F2 (Mo(HCOO)(OH)F2 as a triplet)", "note": "Its own record has doubts.", "ωB97M-V": -45.9, "PW6B95-D3(BJ)": -28.3, "PBE0-D3(BJ)": -32.1, "r²SCAN-D4": 9.5}, {"member": "MoO2F2 + Si2H6 → Mo(SiH3O)2F2 (Mo(SiH3O)2F2 as a triplet)", "ωB97M-V": -154.7, "PW6B95-D3(BJ)": -130.5, "PBE0-D3(BJ)": -113.5, "r²SCAN-D4": -77.4}, {"member": "MoO2F2 + SiH4 → Mo(SiH3O)(OH)F2 (Mo(SiH3O)(OH)F2 as a triplet)", "note": "Its own record has doubts.", "ωB97M-V": -55.4, "PW6B95-D3(BJ)": -36.5, "PBE0-D3(BJ)": -34.5, "r²SCAN-D4": 12.0}], "agreement": {"margin": 4.0, "all methods": {"on_each_member's_sign": {"agree": 4, "disagree": 2}, "on_each_pair's_order": {"agree": 13, "disagree": 1, "too_close_to_tell": 1}}, "PW6B95-D3(BJ) against ωB97M-V": {"on_each_member's_sign": {"agree": 6, "disagree": 0}, "on_each_pair's_order": {"agree": 14, "disagree": 0, "too_close_to_tell": 1}, "mean_difference": 19.9, "mean_absolute_difference_as_percent_of_the_mean_size": 27.6, "mean_absolute_difference_in_changes_between_members_as_percent_of_their_mean_size": 3.0}, "PBE0-D3(BJ) against ωB97M-V": {"on_each_member's_sign": {"agree": 6, "disagree": 0}, "on_each_pair's_order": {"agree": 13, "disagree": 0, "too_close_to_tell": 2}, "mean_difference": 20.5, "mean_absolute_difference_as_percent_of_the_mean_size": 28.4, "mean_absolute_difference_in_changes_between_members_as_percent_of_their_mean_size": 9.6}, "r²SCAN-D4 against ωB97M-V": {"on_each_member's_sign": {"agree": 4, "disagree": 2}, "on_each_pair's_order": {"agree": 13, "disagree": 0, "too_close_to_tell": 2}, "mean_difference": 66.8, "mean_absolute_difference_as_percent_of_the_mean_size": 92.5, "mean_absolute_difference_in_changes_between_members_as_percent_of_their_mean_size": 7.2}}}]}